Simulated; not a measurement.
{"series": "Adsorption of BCl3 on AlN(10-10)", "what_changes": "how the surface is ended", "about": "These values are gathered from the members' own records, and the series may have further members that aren't given here. A pair of members is compared in the methods that have both. The methods disagree on it if two put it in opposite orders, each by more than any stated margin, and it's otherwise too close to tell if one is within that margin. Signs are counted likewise. A percentage is null where the mean size is within the margin. Agreement between methods doesn't show that they're right.", "quantities": [{"quantity": "adsorption energy, in eV", "methods_and_checks": ["Plane-wave PAW DFT, with one adsorbate in a periodic slab's cell. A learned potential proposed the poses, r²SCAN+rVV10 relaxed the best, and the other functionals took its lowest structure, which they relaxed again on metals and left as it was elsewhere, so another form may be lower in them. Each value is for the lowest structure found in which the adsorbate stays whole, counted from the clean slab and the free adsorbate, and is negative for binding. A member that reacted in every start, or in effect in its lowest structure, is missing. Reactions weren't searched for and no barrier was calculated, so a member with no remark on a lower product may be only metastable too. Members can also differ in their cell, as each one's coverage shows, and unlike surfaces in their slab's thickness and in how fully they're ended."], "members": [{"member": "bare AlN(10-10)", "note": "1.1 per nm²; Cl partly bonded to the surface's Al at 2.67 Å; the search also met a lower product of a reaction, at -3.95 eV in r²SCAN+rVV10; its class is unchecked against measurements", "r²SCAN+rVV10": -0.75, "rev-vdW-DF2": -0.63, "RPBE-D3": -0.59, "HSE06-D3": -0.9, "ωB97M-V": -0.84}, {"member": "AlN(10-10), with one F on each top Al and one H on each top N", "note": "1.1 per nm²; no bond to the surface; the search also met a lower product of a reaction, at -0.80 eV in r²SCAN+rVV10; its class is unchecked against measurements", "r²SCAN+rVV10": -0.48, "rev-vdW-DF2": -0.38, "RPBE-D3": -0.39, "HSE06-D3": -0.51, "ωB97M-V": -0.51}, {"member": "AlN(10-10), with one NH₂ on each top Al and one H on each top N", "note": "1.1 per nm²; B bonded to the surface's N at 1.58 Å, hydrogen-bonded; its class is unchecked against measurements", "r²SCAN+rVV10": -1.74, "rev-vdW-DF2": -1.57, "RPBE-D3": -1.62, "HSE06-D3": -1.88, "ωB97M-V": -1.84}, {"member": "AlN(10-10), with one OH on each top Al and one H on each top N", "note": "1.1 per nm²; B bonded to the surface's O at 1.37 Å, hydrogen-bonded, with 1 O–H bond of the slab opened; counted from a metastable form of the clean slab; its class is unchecked against measurements", "r²SCAN+rVV10": -1.62, "rev-vdW-DF2": -1.46, "RPBE-D3": -1.25, "HSE06-D3": -1.72, "ωB97M-V": -1.6}], "agreement": {"margin": 0.05, "all methods": {"on_each_member's_sign": {"agree": 4, "disagree": 0}, "on_each_pair's_order": {"agree": 6, "disagree": 0}}, "rev-vdW-DF2 against r²SCAN+rVV10": {"on_each_member's_sign": {"agree": 4, "disagree": 0}, "on_each_pair's_order": {"agree": 6, "disagree": 0}, "mean_difference": 0.138, "mean_absolute_difference_as_percent_of_the_mean_size": 12.0, "mean_absolute_difference_in_changes_between_members_as_percent_of_their_mean_size": 5.4}, "RPBE-D3 against r²SCAN+rVV10": {"on_each_member's_sign": {"agree": 4, "disagree": 0}, "on_each_pair's_order": {"agree": 6, "disagree": 0}, "mean_difference": 0.185, "mean_absolute_difference_as_percent_of_the_mean_size": 16.1, "mean_absolute_difference_in_changes_between_members_as_percent_of_their_mean_size": 18.9}, "HSE06-D3 against r²SCAN+rVV10": {"on_each_member's_sign": {"agree": 4, "disagree": 0}, "on_each_pair's_order": {"agree": 6, "disagree": 0}, "mean_difference": -0.105, "mean_absolute_difference_as_percent_of_the_mean_size": 9.2, "mean_absolute_difference_in_changes_between_members_as_percent_of_their_mean_size": 8.6}, "ωB97M-V against r²SCAN+rVV10": {"on_each_member's_sign": {"agree": 4, "disagree": 0}, "on_each_pair's_order": {"agree": 6, "disagree": 0}, "mean_difference": -0.05, "mean_absolute_difference_as_percent_of_the_mean_size": 5.2, "mean_absolute_difference_in_changes_between_members_as_percent_of_their_mean_size": 9.0}}}]}